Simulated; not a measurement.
{"formula": "Hf2V2O8(SO4)", "space_group": "Cc", "property": "orbital make-up of the electronic states", "method": {"name": "r²SCAN, with Löwdin's projections of the states", "program": "our DFT code", "known_error": "In our tests on 61 crystals, our DFT code and VASP agreed within 0.05 eV on a centre and 1 point on a share nine times in ten, but another choice of orbitals often changes a share by 10 to 60% of itself, and typically moves a centre by 0.1 eV, or by 0.3 for an early metal's d and 0.7 for a metal's p."}, "notes": ["Our DFT code projects the states on free atoms' orbitals, made orthogonal by Löwdin's method, and our own script averages over energy, so counts and shares are approximate.", "A shell's centre is the mean energy of the middle 80% of its filled states, over all its element's atoms, and its marks are the means around their 10% and 90% points. Its count includes its share of the bonds, so a formally empty shell has one too.", "What a shell has below the lowest energy that is counted, as in the 2s bands of N, O and F, is left out, so its count can be short.", "Energies are from the valence-band top, and states are counted down to −12 eV. A shell may have gaps between its marks, so its centre is a mean and needn't be a level. Weight in a distant band can pull a mark far out, and the centre too.", "The shares of the highest filled and the lowest empty state are means over any states that are degenerate with them. Those within 0.3 eV can differ, since a flatter band nearby can outweigh that state.", "The rest of the states lies in shells that aren't named, such as most elements' outer s, or in no orbital, as between the atoms. Most metals' empty p shells aren't projected on, so their neighbours' counts and shares take in part of that weight.", "These states are calculated without spin–orbit coupling, which would split Hf 5d.", "The remaining notes are on the crystal's structure and ground state.", "In our tests on thirteen oxides of pentavalent V, the gap in r²SCAN was from 13% narrower than the measured one to 30% wider, and more often wider."], "structure": {"cell": {"a": 15.86, "b": 9.116, "c": 9.53, "beta": 124.81}, "sites": [["Hf", "4a", 0, 0.2456, 0], ["Hf", "4a", 0.2198, 0.2494, 0.6469], ["V", "4a", 0.1067, 0.4635, 0.8246], ["V", "4a", 0.2494, 0.1043, 0.3223], ["S", "4a", 0.4705, 0.3866, 0.8273], ["O", "4a", 0.0263, 0.3563, 0.8482], ["O", "4a", 0.0369, 0.4168, 0.1585], ["O", "4a", 0.0588, 0.1818, 0.4835], ["O", "4a", 0.1437, 0.1591, 0.1342], ["O", "4a", 0.1795, 0.3561, 0.7879], ["O", "4a", 0.1853, 0.4374, 0.5039], ["O", "4a", 0.2311, 0.1301, 0.4796], ["O", "4a", 0.2688, 0.0772, 0.8088], ["O", "4a", 0.3491, 0.2103, 0.3621], ["O", "4a", 0.3765, 0.309, 0.7848], ["O", "4a", 0.461, 0.4584, 0.3587], ["O", "4a", 0.4809, 0.3761, 0.6843]], "relaxed_in": "r²SCAN", "starting_structure": "a guess, made by putting other elements into another crystal's structure, and relaxing or resizing it with learned potentials"}, "values": {"filled_shells": {"Hf 5d": {"electrons_per_atom": 1.6, "centre_eV": -3.16, "lower_mark_eV": -6.1, "upper_mark_eV": -1.2}, "V 3d": {"electrons_per_atom": 2.9, "centre_eV": -3.09, "lower_mark_eV": -4.1, "upper_mark_eV": -1.9}, "S 3p": {"electrons_per_atom": 1.2, "centre_eV": -6.66, "lower_mark_eV": -7.4, "upper_mark_eV": -3.3}, "O 2p": {"electrons_per_atom": 4.8, "centre_eV": -2.26, "lower_mark_eV": -5.1, "upper_mark_eV": -0.4}}, "shares_within_0.3_eV_of_the_valence_band_top_percent": {"O 2p": 98, "Hf 5d": 1, "V 3d": 1, "the rest": 1}, "shares_within_0.3_eV_of_the_conduction_band_bottom_percent": {"V 3d": 64, "Hf 5d": 17, "O 2p": 16, "the rest": 2}, "shares_of_the_highest_filled_state_percent": {"O 2p": 99, "the rest": 1}, "shares_of_the_lowest_empty_state_percent": {"V 3d": 66, "Hf 5d": 21, "O 2p": 11, "the rest": 2}}, "ground_state": {"method": "r²SCAN", "program": "our DFT code", "energy_above_hull_meV_per_atom": 0, "magnetic_order": "none"}, "run_times": {"this_property": ["Our DFT code, r²SCAN single point with density of states (34 atoms, 4×4×4 k-mesh, 8×8×8 k-mesh for the density of states): 4.0 min on 16 vCPUs (AMD EPYC)."]}}